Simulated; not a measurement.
{"series": "Ordered monolayers: R = octadecyl; bare GaN(10-10); 2.43 molecules per nm²", "what_changes": "the head", "about": "These values are gathered from the members' own records, and the series may have further members that aren't given here. A pair of members is compared in the methods that have both. The methods disagree on it if two put it in opposite orders, each by more than any stated margin, and it's otherwise too close to tell if one is within that margin. Signs are counted likewise. A percentage is null where the mean size is within the margin. Agreement between methods doesn't show that they're right.", "quantities": [{"quantity": "the energy of the equation, per molecule, in eV", "methods_and_checks": ["Plane-wave PAW DFT in VASP 6.6.1, at 0 K with no vibrations. rev-vdW-DF2 relaxed the structures, and r²SCAN+rVV10, optB88-vdW and BEEF-vdW are single points on those. These calculations missed our marks against measured monolayers, as their changes of work function are off by 69 to 87%, mostly too negative, and their energies are unchecked. A second, harder search of 55 random layers found a packing over 0.1 eV lower for 3 of them, by up to 0.3 eV (16%). It moved their changes of work function, which depend strongly on the packing, by about 0.14 eV (12%) on average, and by up to 1.6 eV."], "members": [{"member": "R–COOH → RCOO* + H*", "rev-vdW-DF2": -4.73, "r²SCAN+rVV10": -5.03, "optB88-vdW": -5.45, "BEEF-vdW": -4.28}, {"member": "R–NH₂ → RNH₂*", "note": "Protons moved as it relaxed. In each cell the molecules have given 2 to the face, where by the equation they give none. The values are of the relaxed structure.", "rev-vdW-DF2": -3.38, "r²SCAN+rVV10": -3.59, "optB88-vdW": -4.03, "BEEF-vdW": -2.86}, {"member": "R–OH → RO* + H*", "rev-vdW-DF2": -3.75, "r²SCAN+rVV10": -4.0, "optB88-vdW": -4.43, "BEEF-vdW": -3.23}, {"member": "R–PO(OH)₂ → RPO₃H* + H*", "note": "Protons moved as it relaxed. In each cell the molecules have given 4 to the face, where by the equation they give 2. The values are of the relaxed structure.", "rev-vdW-DF2": -6.41, "r²SCAN+rVV10": -6.8, "optB88-vdW": -7.16, "BEEF-vdW": -5.99}, {"member": "R–SH → RS* + H*", "rev-vdW-DF2": -4.1, "r²SCAN+rVV10": -4.32, "optB88-vdW": -4.75, "BEEF-vdW": -3.62}, {"member": "R–SO₃H → RSO₃* + H*", "rev-vdW-DF2": -5.1, "r²SCAN+rVV10": -5.46, "optB88-vdW": -5.85, "BEEF-vdW": -4.67}], "agreement": {"margin": 0.1, "all methods": {"on_each_member's_sign": {"agree": 6, "disagree": 0}, "on_each_pair's_order": {"agree": 15, "disagree": 0}}, "r²SCAN+rVV10 against rev-vdW-DF2": {"on_each_member's_sign": {"agree": 6, "disagree": 0}, "on_each_pair's_order": {"agree": 15, "disagree": 0}, "mean_difference": -0.288, "mean_absolute_difference_as_percent_of_the_mean_size": 6.3, "mean_absolute_difference_in_changes_between_members_as_percent_of_their_mean_size": 6.9}, "optB88-vdW against rev-vdW-DF2": {"on_each_member's_sign": {"agree": 6, "disagree": 0}, "on_each_pair's_order": {"agree": 15, "disagree": 0}, "mean_difference": -0.7, "mean_absolute_difference_as_percent_of_the_mean_size": 15.3, "mean_absolute_difference_in_changes_between_members_as_percent_of_their_mean_size": 4.2}, "BEEF-vdW against rev-vdW-DF2": {"on_each_member's_sign": {"agree": 6, "disagree": 0}, "on_each_pair's_order": {"agree": 15, "disagree": 0}, "mean_difference": 0.47, "mean_absolute_difference_as_percent_of_the_mean_size": 10.3, "mean_absolute_difference_in_changes_between_members_as_percent_of_their_mean_size": 4.0}}}, {"quantity": "the change of work function, in eV", "methods_and_checks": ["Plane-wave PAW DFT in VASP 6.6.1, at 0 K with no vibrations. rev-vdW-DF2 relaxed the structures, and r²SCAN+rVV10, optB88-vdW and BEEF-vdW are single points on those. These calculations missed our marks against measured monolayers, as their changes of work function are off by 69 to 87%, mostly too negative, and their energies are unchecked. A second, harder search of 55 random layers found a packing over 0.1 eV lower for 3 of them, by up to 0.3 eV (16%). It moved their changes of work function, which depend strongly on the packing, by about 0.14 eV (12%) on average, and by up to 1.6 eV."], "members": [{"member": "R–COOH → RCOO* + H*", "rev-vdW-DF2": -1.09, "r²SCAN+rVV10": -1.07, "optB88-vdW": -1.08, "BEEF-vdW": -1.01}, {"member": "R–NH₂ → RNH₂*", "note": "Protons moved as it relaxed. In each cell the molecules have given 2 to the face, where by the equation they give none. The values are of the relaxed structure.", "rev-vdW-DF2": -0.54, "r²SCAN+rVV10": -0.49, "optB88-vdW": -0.53, "BEEF-vdW": -0.45}, {"member": "R–OH → RO* + H*", "rev-vdW-DF2": -0.27, "r²SCAN+rVV10": -0.21, "optB88-vdW": -0.26, "BEEF-vdW": -0.17}, {"member": "R–PO(OH)₂ → RPO₃H* + H*", "note": "Protons moved as it relaxed. In each cell the molecules have given 4 to the face, where by the equation they give 2. The values are of the relaxed structure.", "rev-vdW-DF2": 0.68, "r²SCAN+rVV10": 0.8, "optB88-vdW": 0.7, "BEEF-vdW": 0.83}, {"member": "R–SH → RS* + H*", "rev-vdW-DF2": -0.79, "r²SCAN+rVV10": -0.75, "optB88-vdW": -0.78, "BEEF-vdW": -0.7}, {"member": "R–SO₃H → RSO₃* + H*", "rev-vdW-DF2": -0.44, "r²SCAN+rVV10": -0.39, "optB88-vdW": -0.44, "BEEF-vdW": -0.35}], "agreement": {"margin": 0.3, "all methods": {"on_each_member's_sign": {"agree": 5, "disagree": 0, "too_close_to_tell": 1}, "on_each_pair's_order": {"agree": 10, "disagree": 0, "too_close_to_tell": 5}}, "r²SCAN+rVV10 against rev-vdW-DF2": {"on_each_member's_sign": {"agree": 5, "disagree": 0, "too_close_to_tell": 1}, "on_each_pair's_order": {"agree": 10, "disagree": 0, "too_close_to_tell": 5}, "mean_difference": 0.0567, "mean_absolute_difference_as_percent_of_the_mean_size": 8.9, "mean_absolute_difference_in_changes_between_members_as_percent_of_their_mean_size": 5.3}, "optB88-vdW against rev-vdW-DF2": {"on_each_member's_sign": {"agree": 5, "disagree": 0, "too_close_to_tell": 1}, "on_each_pair's_order": {"agree": 10, "disagree": 0, "too_close_to_tell": 5}, "mean_difference": 0.01, "mean_absolute_difference_as_percent_of_the_mean_size": 1.6, "mean_absolute_difference_in_changes_between_members_as_percent_of_their_mean_size": 1.0}, "BEEF-vdW against rev-vdW-DF2": {"on_each_member's_sign": {"agree": 5, "disagree": 0, "too_close_to_tell": 1}, "on_each_pair's_order": {"agree": 10, "disagree": 0, "too_close_to_tell": 5}, "mean_difference": 0.1, "mean_absolute_difference_as_percent_of_the_mean_size": 15.7, "mean_absolute_difference_in_changes_between_members_as_percent_of_their_mean_size": 3.6}}}]}